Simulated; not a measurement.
{"material": "P6₃/mmc MoSe₂(0001) on Fm-3m AgBr(100)", "family": "junctions of semiconductors and insulators", "design": {"substrate": "AgBr", "film": "MoSe2", "fit": 1}, "method": "One abrupt interface between two stoichiometric slabs in vacuum, at 0 K, with the film strained to the substrate. Each crystal was relaxed beforehand in r²SCAN+rVV10 in VASP. The learned potential PET-MAD ranked its faces and endings, and with D3 chose the arrangement, and but for a ferromagnet set the film's thinning and inner displacements and each slab's far face, which DFT holds as they are. r²SCAN+rVV10 in our DFT code (PAW, 480 eV, dipole correction) relaxed up to 6 Å on each side of the interface, and the same atoms of each slab alone, for up to three pairs of endings. The values are those of the pair with the highest work of separation less what its two cuts cost in the potential. Band edges are those of the unstrained bulk crystals in HSE06, plus any spin–orbit shift from r²SCAN in VASP, lined up by the atoms' potentials in each slab's middle, and followed to the interface along any field there.", "check_against_measurements": {"summary": "The valence offsets were compared with published measurements on 103 pairs, whatever face was measured, and the conduction offsets on 40, many of them derived from measured gaps. They were 0.91 and 0.93 eV off (root mean square). Half of the valence offsets were within 0.38 eV, but 19 missed by over 1 eV, and the worst by 3.9 eV. Sorted afterwards, those with a face that is said to be made neutral by a partly filled plane, or with a warning of a field, did no better than predicting no change, and those with a gap of over 6 eV were about 1.2 eV off. The work and the dipole are unchecked. About a fifth of the library was added after this comparison: most of its magnets, ordered alloys and semimetals, every crystal of over 24 atoms, and those with Pr, Nd or a noble gas.", "properties": {"valence offset": {"bar": "missed, with a mean error in a change of 0.92 eV, against a bar of 0.35 and 1.76 for predicting no change", "least_change_taken_as_resolved": "0.95 eV"}, "conduction offset": {"bar": "missed, with a mean error in a change of 0.70 eV, against a bar of 0.35 and 1.42 for predicting no change", "least_change_taken_as_resolved": "0.95 eV"}}}, "known_limit": "Our DFT code often warns that a k-mesh, which is shifted off Γ, lacks the crystal's symmetry. For 107 bulk crystals with that warning, the HSE06 gaps were within 0.1 eV of VASP's. Its effect on the slabs is untested.", "warnings": ["Nothing tests whether the two crystals would react, or whether this interface could be grown. Other faces, endings or oxygen contents can give very different values."], "substrate": {"formula": "AgBr", "space_group": "Fm-3m", "lattice_lengths_A": [5.74, 5.74, 5.74], "face": "(100)", "cells_in_the_ending": 1, "outer_planes_before_relaxing": "AgBr, AgBr at 2.9 Å", "hse06_gap_eV": 1.94, "spin_orbit_coupling_included": true, "bare_ionisation_energy_eV": 6.05, "bare_electron_affinity_eV": 4.1}, "film": {"formula": "MoSe2", "space_group": "P6_3/mmc", "lattice_lengths_A": [3.31, 3.31, 13.126], "face": "(0001)", "cells_in_the_ending": 1, "outer_planes_before_relaxing": "Se, Mo at 1.7 Å", "hse06_gap_eV": 1.4, "spin_orbit_coupling_included": true, "bare_ionisation_energy_eV": 5.48, "bare_electron_affinity_eV": 4.08}, "fit": "5 cells of MoSe₂(0001) on 3 of AgBr(100), with [1-100] along [001], in 49.4 Å² and 108 atoms; the film is strained by +4.0% and +0.1% in the plane and −0.7% along its normal", "values": {"valence_offset_eV": 0.25, "conduction_offset_eV": -0.29, "work_of_separation_J_per_m2": 0.4, "shortest_distance_across_A": 3.38, "interface_dipole_eV": -0.31, "alignment": "straddling (type I), with the lower conduction edge in MoSe₂ and the higher valence edge in MoSe₂"}, "standard_errors": {}, "definitions": {"valence_offset_eV": "The film's valence edge less the substrate's.", "conduction_offset_eV": "The film's conduction edge less the substrate's.", "work_of_separation_J_per_m2": "The energy to part the interface into two relaxed slabs, with the film still strained.", "shortest_distance_across_A": "The shortest distance between an atom of the substrate and one of the film.", "interface_dipole_eV": "How far joining raises the film's levels against the substrate's, from where a common vacuum level puts them."}, "search": ["the learned potential PET-MAD, with D3's dispersion, relaxed 32 placings, and has a work of separation of 0.35 J/m² for this one", "AgBr ends, before relaxing and in one cell of its face, in AgBr, AgBr at 2.9 Å", "MoSe₂ ends, before relaxing and in one cell of its face, in Se, Mo at 1.7 Å"], "other_endings": [], "bonding": "shortest distance across 3.38 Å (Se–Ag, the film's atom first); contacts within 1.17 times their covalent radii and 0.7 Å of both atoms' shortest: none", "structure": {"cell_A": [[4.059, 4.059, 0.0], [-8.117, 4.059, 0.0], [0.0, 0.0, 60.48]], "symbols": "Ag Br Ag Br Ag Br Ag Br Ag Br Ag Br Ag Br Ag Br Ag Br Ag Br Ag Br Ag Br Ag Br Ag Br Ag Br Ag Br Ag Br Ag Br Ag Br Ag Br Ag Br Ag Br Ag Br Ag Br Se Mo Se Se Mo Se Se Mo Se Se Mo Se Se Mo Se Se Mo Se Se Mo Se Se Mo Se Se Mo Se Se Mo Se Se Mo Se Se Mo Se Se Mo Se Se Mo Se Se Mo Se Se Mo Se Se Mo Se Se Mo Se Se Mo Se Se Mo Se", "substrate_atoms": 48, "positions_from_the_learned_potential_A": [[-2.03, 6.1, 7.45], [-4.06, 4.08, 7.15], [-4.05, 4.07, 10.01], [-2.02, 6.1, 10.22], [-2.03, 6.09, 13.04], [-4.06, 4.06, 13.04], [-4.06, 4.06, 15.91], [-2.03, 6.09, 15.91], [-2.03, 6.09, 18.78], [-4.06, 4.06, 18.78], [-4.06, 4.06, 21.65], [-2.03, 6.09, 21.65], [-2.02, 6.03, 24.55], [-4.06, 4.02, 24.5], [-4.1, 3.91, 27.45], [-2.08, 5.99, 27.35], [2.03, 2.05, 7.45], [-0.0, 0.02, 7.15], [0.01, 0.01, 10.01], [2.04, 2.04, 10.22], [2.03, 2.03, 13.04], [0.0, 0.0, 13.04], [0.0, 0.0, 15.91], [2.03, 2.03, 15.91], [2.03, 2.03, 18.78], [0.0, 0.0, 18.78], [0.0, 0.0, 21.65], [2.03, 2.03, 21.65], [-6.11, 6.03, 24.54], [-4.06, 8.06, 24.49], [-4.15, 8.0, 27.41], [-6.12, 5.97, 27.35], [-2.03, 2.05, 7.45], [-0.0, 4.08, 7.15], [0.01, 4.07, 10.01], [-2.02, 2.04, 10.22], [-2.03, 2.03, 13.04], [0.0, 4.06, 13.04], [0.0, 4.06, 15.91], [-2.03, 2.03, 15.91], [-2.03, 2.03, 18.78], [0.0, 4.06, 18.78], [0.0, 4.06, 21.65], [-2.03, 2.03, 21.65], [-1.94, 2.07, 24.54], [0.08, 4.09, 24.53], [0.18, 4.15, 27.56], [-1.89, 2.11, 27.35], [-0.85, 5.58, 53.33], [1.04, 5.02, 51.7], [-0.85, 5.57, 50.07], [1.03, 5.01, 46.82], [-0.86, 5.56, 45.18], [1.03, 5.01, 43.55], [-0.86, 5.56, 40.31], [1.03, 5.01, 38.67], [-0.86, 5.56, 37.03], [1.01, 5.0, 33.78], [-0.88, 5.55, 32.15], [0.99, 4.98, 30.51], [-7.34, 3.95, 53.33], [-5.46, 3.4, 51.7], [-7.34, 3.95, 50.07], [-5.46, 3.38, 46.82], [-7.35, 3.93, 45.18], [-5.46, 3.38, 43.55], [-7.35, 3.94, 40.31], [-5.46, 3.39, 38.67], [-7.35, 3.94, 37.03], [-5.48, 3.38, 33.79], [-7.36, 3.93, 32.17], [-5.47, 3.39, 30.53], [-4.09, 4.76, 53.33], [-2.21, 4.21, 51.7], [-4.1, 4.76, 50.07], [-2.22, 4.2, 46.82], [-4.1, 4.75, 45.18], [-2.22, 4.2, 43.55], [-4.1, 4.75, 40.31], [-2.22, 4.2, 38.67], [-4.1, 4.75, 37.03], [-2.23, 4.18, 33.78], [-4.12, 4.75, 32.17], [-2.24, 4.18, 30.53], [-1.66, 2.33, 53.33], [0.22, 1.78, 51.7], [-1.66, 2.33, 50.07], [0.22, 1.76, 46.82], [-1.67, 2.31, 45.18], [0.22, 1.76, 43.55], [-1.67, 2.31, 40.31], [0.22, 1.76, 38.67], [-1.67, 2.31, 37.03], [0.19, 1.76, 33.79], [-1.69, 2.3, 32.15], [0.19, 1.74, 30.53], [1.59, 3.14, 53.33], [-4.65, 6.65, 51.7], [1.59, 3.14, 50.07], [-4.65, 6.63, 46.82], [1.58, 3.12, 45.18], [-4.65, 6.63, 43.55], [1.58, 3.12, 40.31], [-4.65, 6.63, 38.67], [1.58, 3.13, 37.03], [-4.67, 6.63, 33.79], [1.56, 3.11, 32.15], [-4.65, 6.64, 30.53]], "relaxed_positions_A": [[-2.03, 6.1, 7.45], [-4.06, 4.08, 7.15], [-4.05, 4.07, 10.01], [-2.02, 6.1, 10.22], [-2.03, 6.09, 13.04], [-4.06, 4.06, 13.04], [-4.06, 4.06, 15.91], [-2.03, 6.09, 15.91], [-2.03, 6.09, 18.78], [-4.06, 4.06, 18.78], [-4.06, 4.06, 21.65], [-2.03, 6.09, 21.65], [-2.03, 6.04, 24.52], [-4.06, 4.02, 24.5], [-4.09, 3.96, 27.38], [-2.07, 6.0, 27.36], [2.03, 2.05, 7.45], [-0.0, 0.02, 7.15], [0.01, 0.01, 10.01], [2.04, 2.04, 10.22], [2.03, 2.03, 13.04], [0.0, 0.0, 13.04], [0.0, 0.0, 15.91], [2.03, 2.03, 15.91], [2.03, 2.03, 18.78], [0.0, 0.0, 18.78], [0.0, 0.0, 21.65], [2.03, 2.03, 21.65], [-6.09, 6.05, 24.52], [-4.06, 8.07, 24.5], [-4.09, 8.03, 27.38], [-6.12, 5.99, 27.36], [-2.03, 2.05, 7.45], [-0.0, 4.08, 7.15], [0.01, 4.07, 10.01], [-2.02, 2.04, 10.22], [-2.03, 2.03, 13.04], [0.0, 4.06, 13.04], [0.0, 4.06, 15.91], [-2.03, 2.03, 15.91], [-2.03, 2.03, 18.78], [0.0, 4.06, 18.78], [0.0, 4.06, 21.65], [-2.03, 2.03, 21.65], [-1.99, 2.03, 24.51], [0.04, 4.05, 24.52], [0.07, 4.07, 27.41], [-1.96, 2.04, 27.35], [-0.84, 5.59, 53.32], [1.04, 5.04, 51.68], [-0.84, 5.59, 50.05], [1.04, 5.03, 46.8], [-0.85, 5.58, 45.17], [1.04, 5.03, 43.53], [-0.85, 5.58, 40.29], [1.04, 5.03, 38.65], [-0.85, 5.58, 37.01], [1.01, 5.0, 33.78], [-0.87, 5.56, 32.15], [1.0, 4.99, 30.52], [-7.33, 3.97, 53.32], [-5.45, 3.42, 51.68], [-7.33, 3.97, 50.05], [-5.45, 3.4, 46.8], [-7.34, 3.95, 45.17], [-5.46, 3.4, 43.53], [-7.34, 3.96, 40.29], [-5.46, 3.41, 38.65], [-7.34, 3.96, 37.01], [-5.47, 3.39, 33.79], [-7.35, 3.94, 32.16], [-5.46, 3.4, 30.53], [-4.09, 4.78, 53.32], [-2.2, 4.23, 51.68], [-4.09, 4.78, 50.05], [-2.21, 4.21, 46.8], [-4.09, 4.77, 45.17], [-2.21, 4.22, 43.53], [-4.09, 4.77, 40.29], [-2.21, 4.22, 38.65], [-4.09, 4.77, 37.01], [-2.22, 4.19, 33.79], [-4.1, 4.75, 32.16], [-2.23, 4.19, 30.52], [-1.65, 2.35, 53.32], [0.23, 1.8, 51.68], [-1.65, 2.35, 50.05], [0.23, 1.78, 46.8], [-1.66, 2.33, 45.17], [0.23, 1.78, 43.53], [-1.66, 2.33, 40.29], [0.23, 1.78, 38.65], [-1.66, 2.33, 37.01], [0.2, 1.76, 33.79], [-1.68, 2.31, 32.15], [0.2, 1.76, 30.52], [1.6, 3.16, 53.32], [-4.64, 6.67, 51.68], [1.59, 3.16, 50.05], [-4.64, 6.65, 46.8], [1.59, 3.14, 45.17], [-4.64, 6.65, 43.53], [1.59, 3.14, 40.29], [-4.64, 6.65, 38.65], [1.59, 3.14, 37.01], [-4.66, 6.64, 33.79], [1.57, 3.12, 32.15], [-4.65, 6.65, 30.53]], "largest_force_eV_per_A": 0.018}, "run_times": ["structure search with the learned potential PET-MAD and D3 (108 atoms): 83 s on 16 vCPUs (Intel Xeon).", "r²SCAN+rVV10 potentials and edges of a bulk crystal in our DFT code, 2 runs (2 to 6 atoms): 5 s each on 16 vCPUs (AMD EPYC).", "HSE06 band edges of a bulk crystal in our DFT code, 2 runs (2 to 6 atoms): 5 to 9 s each on 16 vCPUs (AMD EPYC).", "r²SCAN+rVV10 relaxation of a slab in our DFT code, 3 runs (48 to 108 atoms): 34 to 306 s each on 16 vCPUs (AMD EPYC, Intel Xeon).", "r²SCAN+rVV10 single point of a slab in our DFT code, 3 runs (48 to 108 atoms): 22 to 268 s each on 16 vCPUs (AMD EPYC, Intel Xeon)."]}